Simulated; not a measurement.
{"title": "Ordered monolayers of R–NH₂ (R = butyl) on bare W(110)", "method": "Plane-wave PAW DFT in VASP 6.6.1, at 0 K with no vibrations. rev-vdW-DF2 relaxed the structures, and r²SCAN+rVV10, optB88-vdW and BEEF-vdW are single points on those. The three vdW-DFs use VASP's recommended PAW datasets at 500 eV, and r²SCAN+rVV10 harder ones at 600 eV. The single points have real-space projectors, a dipole correction and on a metal a finer mesh of k-points than the relaxations. Smearing is Gaussian, of 0.15 eV on a metal and otherwise 0.03, and energies are extrapolated to none. At each density, rigid molecules with extended chains were packed from random starts, the learned potential PET-MAD-S with D3 relaxed and varied the best of those, and DFT relaxed the lowest few. The free molecule is the lowest of up to four conformers, with its chain extended.", "known_errors": "This kind of calculation missed our marks against measured monolayers, each of which was compared at its measured density, or else at the one with the lowest energy per molecule. For 33 layers the change of work function was off by 0.5 to 0.6 eV (69 to 87%, by the functional), mostly too negative, which is about as poor as guessing one value. Only 8 of those were measured from a clean face, and there rev-vdW-DF2 was off by 0.4 eV (56%). The tilts of 22 were off by 23° (109%), mostly too large. The thicknesses of 13 were off by 18%, and the densities of 18 by 19%, both mostly too small. The energies are unchecked. A second, harder search of 55 random layers found a packing over 0.1 eV lower for 3 of them, by up to 0.3 eV (16%). It moved their changes of work function, which depend strongly on the packing, by about 0.14 eV (12%) on average, and by up to 1.6 eV. Finer k-points moved 16 layers' energies by at most 0.02 eV (0.3% on average). The layer is a perfect crystal with at most three molecules in its cell, on a flat face. So small a cell can space the heads unevenly, which overstates a layer's crowding. A real layer has disordered chains, domains and pinholes, and may rebuild the face, as thiolates do on Cu, Ag and Au by binding adatoms. The search started from the stated form of the head, with acidic protons free to move, so another form may be lower. No barrier to forming the layer, or to its falling apart, was calculated. The energies leave out the entropy that a gas loses on binding, and any solvent, so they don't by themselves say which density forms. ", "face": {"name": "bare W(110)", "made": "The slab was cut from the bulk crystal, with 4 atomic layers. The lowest 2 are held at the bulk's places. It keeps the lattice constants of r²SCAN+rVV10, and was relaxed again in each layer's own cell."}, "molecule": {"formula": "C₄H₁₁N", "smiles": "NCCCC", "R": "butyl"}, "equation": "R–NH₂ → RNH₂*", "notation": "* marks what is on the face, and a negative energy is downhill from the clean face and the gas. A tilt is from the face's normal, and the thickness runs from the clean face's highest atom to each molecule's highest, both other than H, and is averaged over the cell's molecules. The change of work function is that of the vacuum level over the face, against that under the slab.", "layers": [{"molecules_per_nm²": 4.72, "area_per_molecule_Å²": 21.2, "molecules_in_the_cell": 1, "k_points": "9×10", "energy_of_the_equation_per_molecule_eV": {"rev-vdW-DF2": -1.36, "r²SCAN+rVV10": -1.41, "optB88-vdW": -1.47, "BEEF-vdW": -1.02}, "energy_per_area_in_rev-vdW-DF2_eV_per_nm²": -6.4, "change_of_work_function_eV": {"rev-vdW-DF2": -2.94, "r²SCAN+rVV10": -3.13, "optB88-vdW": -2.94, "BEEF-vdW": -2.91}, "work_function_of_the_clean_slab_eV": {"rev-vdW-DF2": 5.09, "r²SCAN+rVV10": 5.02, "optB88-vdW": 5.07, "BEEF-vdW": 5.07}, "tilt_of_each_tail_degrees": [22], "thickness_Å": 6.9, "gauche_bonds_within_the_cell's_tails": 0, "each_molecule's_bonds_to_the_face_Å": ["N–W 2.32"], "packings_relaxed_with_the_potential": 59, "DFT's_other_packings_above_it_eV_per_molecule": [0.01, 0.05]}, {"molecules_per_nm²": 4.04, "area_per_molecule_Å²": 24.7, "molecules_in_the_cell": 2, "k_points": "5×8", "energy_of_the_equation_per_molecule_eV": {"rev-vdW-DF2": -1.4, "r²SCAN+rVV10": -1.47, "optB88-vdW": -1.5, "BEEF-vdW": -1.02}, "energy_per_area_in_rev-vdW-DF2_eV_per_nm²": -5.6, "change_of_work_function_eV": {"rev-vdW-DF2": -2.71, "r²SCAN+rVV10": -2.87, "optB88-vdW": -2.71, "BEEF-vdW": -2.68}, "work_function_of_the_clean_slab_eV": {"rev-vdW-DF2": 5.07, "r²SCAN+rVV10": 5.02, "optB88-vdW": 5.07, "BEEF-vdW": 5.07}, "tilt_of_each_tail_degrees": [62, 20], "thickness_Å": 6.0, "gauche_bonds_within_the_cell's_tails": 0, "each_molecule's_bonds_to_the_face_Å": ["N–W 2.32", "N–W 2.30"], "packings_relaxed_with_the_potential": 78, "DFT's_other_packings_above_it_eV_per_molecule": [0.02, 0.07]}, {"molecules_per_nm²": 3.54, "area_per_molecule_Å²": 28.3, "molecules_in_the_cell": 1, "k_points": "8×8", "energy_of_the_equation_per_molecule_eV": {"rev-vdW-DF2": -1.47, "r²SCAN+rVV10": -1.55, "optB88-vdW": -1.58, "BEEF-vdW": -1.08}, "energy_per_area_in_rev-vdW-DF2_eV_per_nm²": -5.2, "change_of_work_function_eV": {"rev-vdW-DF2": -2.56, "r²SCAN+rVV10": -2.69, "optB88-vdW": -2.56, "BEEF-vdW": -2.53}, "work_function_of_the_clean_slab_eV": {"rev-vdW-DF2": 5.06, "r²SCAN+rVV10": 5.01, "optB88-vdW": 5.05, "BEEF-vdW": 5.05}, "tilt_of_each_tail_degrees": [59], "thickness_Å": 5.3, "gauche_bonds_within_the_cell's_tails": 0, "each_molecule's_bonds_to_the_face_Å": ["N–W 2.30"], "packings_relaxed_with_the_potential": 70, "DFT's_other_packings_above_it_eV_per_molecule": [0.01, 0.02]}], "between_the_densities": {"molecules_per_nm²_with_the_lowest_energy_per_molecule": {"rev-vdW-DF2": 3.54, "r²SCAN+rVV10": 3.54, "optB88-vdW": 3.54, "BEEF-vdW": 3.54}, "one_density_is_within_0.05_eV_of_the_lowest_in_every_method": true, "energy_of_each_added_molecule_eV": {"from 3.54 to 4.04 per nm²": {"rev-vdW-DF2": -0.9, "r²SCAN+rVV10": -0.9, "optB88-vdW": -0.9, "BEEF-vdW": -0.6}, "from 4.04 to 4.72 per nm²": {"rev-vdW-DF2": -1.2, "r²SCAN+rVV10": -1.1, "optB88-vdW": -1.3, "BEEF-vdW": -1.0}}, "note": "An added molecule's energy is a small difference between two layers, which magnifies their errors several times."}, "structure_of_one_layer": {"molecules_per_nm²": 4.72, "cell_Å": [[0.913, 5.162, 0.0], [-3.65, 2.581, 0.0], [0.0, 0.0, 36.0]], "atoms_Å": ["W -2.74 3.87 1.00 held", "W -1.83 5.16 3.24 held", "W -1.82 1.29 5.48", "W -0.91 2.58 7.78", "W 0.00 3.87 1.00 held", "W 0.00 0.00 3.24 held", "W -2.74 3.87 5.50", "W -1.81 5.18 7.64", "W -1.83 1.29 1.00 held", "W -0.91 2.58 3.24 held", "W -0.00 3.87 5.48", "W -3.66 2.58 7.65", "N -4.56 5.32 10.10", "C -5.67 4.81 10.91", "C -5.64 5.21 12.38", "C -6.85 4.66 13.14", "C -6.89 5.08 14.61", "H -3.66 4.89 10.37", "H -4.45 6.34 10.19", "H -5.69 3.71 10.78", "H -6.61 5.17 10.43", "H -4.71 4.84 12.86", "H -5.62 6.31 12.47", "H -6.86 3.56 13.06", "H -7.78 5.00 12.63", "H -6.00 4.70 15.15", "H -6.90 6.18 14.71", "H -7.78 4.69 15.12"]}, "run_times": ["rev-vdW-DF2 relaxation of a molecule in VASP, with the learned potential PET-MAD-S choosing the steps, 2 runs (16 atoms): 189 to 276 s each on 32 vCPUs (AMD EPYC).", "single points of a molecule in VASP, in rev-vdW-DF2, optB88-vdW, BEEF-vdW (16 atoms): 224 s on 32 vCPUs (AMD EPYC).", "single points of a molecule in VASP, in r²SCAN+rVV10 (16 atoms): 197 s on 32 vCPUs (Intel Xeon).", "search over packings with the learned potential PET-MAD-S and D3, 2 runs (28 to 32 atoms): 150 to 159 s each on 16 vCPUs (AMD EPYC).", "rev-vdW-DF2 relaxation in VASP, with the learned potential PET-MAD-S choosing the steps, 16 runs (12 to 32 atoms): 676 to 3,981 s each on 16 vCPUs (AMD EPYC, Intel Xeon).", "single points in VASP, in rev-vdW-DF2, optB88-vdW, BEEF-vdW, 11 runs (12 to 32 atoms): 1,329 to 3,674 s each on 16 vCPUs (AMD EPYC, Intel Xeon).", "single points in VASP, in r²SCAN+rVV10, 6 runs (12 to 60 atoms): 1,813 to 6,647 s each on 32 vCPUs (AMD EPYC, Intel Xeon).", "single points in VASP, in rev-vdW-DF2, with spin, 2 runs (28 to 32 atoms): 543 to 975 s each on 16 vCPUs (AMD EPYC).", "search over packings with the learned potential PET-MAD-S and D3 (60 atoms): 363 s on 32 vCPUs (AMD EPYC).", "rev-vdW-DF2 relaxation in VASP, with the learned potential PET-MAD-S choosing the steps, 3 runs (60 atoms): 1,852 to 3,379 s each on 32 vCPUs (AMD EPYC, Intel Xeon).", "single points in VASP, in rev-vdW-DF2, optB88-vdW, BEEF-vdW, 3 runs (60 atoms): 2,514 to 3,982 s each on 32 vCPUs (AMD EPYC).", "single points in VASP, in rev-vdW-DF2, with spin (60 atoms): 700 s on 32 vCPUs (AMD EPYC)."]}